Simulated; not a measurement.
{"property": "binding of a point defect to a dislocation", "host": "Ag", "host_structure": "fcc", "dislocation": "1/2⟨110⟩ edge dislocation", "burgers_vector": "1/2⟨110⟩, 2.87 Å long", "line": "⟨112⟩", "glide_plane": "{111}", "defect": "Mn in place of Ag", "series": ["Substitutes for Ag, and its vacancy, at the 1/2⟨110⟩ edge dislocation in Ag, by defect", "Mn in place of Ag at the dislocations of Ag, by dislocation", "Substitutional Mn at the 1/2⟨110⟩ edge dislocation in fcc elements, by host"], "definition": "The defect's energy in the perfect crystal less that at its best place found at the core, each over the same cell without it, so that a positive value means attraction. The defect is defined by the atoms added and removed, and may take any shape.", "cell": "A periodic cell of 744 atoms, 9.9 Å long along the line, has two straight dislocations of opposite sign. Each lies 25 Å from the nearest other, and the cell was strained to cancel its mean normal stresses across the line, which leaves shear stresses of up to 0.5 GPa. Like dislocations repeat every 45 Å on a glide plane, which makes a split or spread core narrower than a lone one. One dislocation takes the defect.", "method": "Plane-wave PAW DFT in our DFT code, at 0 K, with no vibrations or spin–orbit coupling. Every run has a cutoff of 330 eV (the middle of its fade, and below the program's default for many elements), with our DFT code's larger frozen core for Ag, and Gaussian smearing of 0.25 eV. PBEsol relaxed the structures, at its own lattice. The values in r²SCAN and RPBE are single points on those, scaled to each one's own volume. Each supercell's energy follows our DFT code's search for lower electronic states, magnetic ones included. The reference is a perfect supercell of 288 atoms with the same length along the line. Forces are under 0.02 eV/Å, with the atoms over 11 Å across the line from the defect held, on a 1×1×2 k-mesh that is shifted by a quarter step. Half-shifted meshes of 1×2×6 and 3×3×6 in the two cells, run from the same moments with no new search, change PBEsol's binding by -0.02 eV, which is added to each method's value. They also decide between places within 0.08 eV.", "search": "At the core the learned potential PET-OMat made 39 relaxations, from unlike sites and from random leaps. DFT relaxed 6 structures: the lowest of those and some sites picked for their strain or bonding. The perfect crystal was searched likewise, with 1 in DFT.", "known_errors": "This kind of calculation narrowly missed its check against measurements. r²SCAN gave 9 of 13 bindings within a factor of 1.5 (median error 18%), while H in Al, N in Fe, O in Ta and Ag in Al were 36 to 70% too weak. Differences between like cases had 13 of 16 signs right, but a median error of 53%, where 50% was allowed. That covers only the hosts Al, Fe, Ni, Cu, Ag, Ta and W. In a test with embedded-atom potentials, this cell bound a vacancy 16% more strongly in Al and 26% more strongly in Cu than a cell over twice as wide. In 5 DFT repeats, a line at least half as long again changed the binding by 0.015 eV (3%) on average. In 11 random cases, a search twice as wide and from another seed changed none by over 0.03 eV (3%). On nine bindings in Al, Cu, Mo and W, eight of them in smaller cells, r²SCAN in VASP differed by 0.012 eV (2%) on average, and by at most 0.035 eV (9%). On 27 in Al, Nb and Ta it differed by 0.029 eV (4%) on average, and most for Fe, whose moments differed too: by 0.12 eV (14%) in Ta, and by 0.23 eV in Nb, where our DFT code found no binding. In 58 tests of r²SCAN, PBEsol and RPBE on small cells, these settings gave forces within 0.5% of those at 600 eV with the default cores.", "doubts": ["Some of these results are doubtful; see the notes after them."], "binding_energy_eV": {"PBEsol": 0.01, "r²SCAN": -0.01, "RPBE": 0.0}, "agreement": "At least one is within 0.03 eV of zero, so the sign is unsure. They span 0.02 eV, or 300% of their mean size.", "by_place": {"about": "PBEsol's binding at each unlike place that it relaxed, on the relaxations' mesh, plus the finer meshes' change of the best place's binding. So the other rows can be 0.1 eV off.", "columns": ["x from the core's middle (Å)", "y", "the clean site's volume (% over the crystal's)", "nearest atoms", "binding (eV)"], "rows": [[-5.5, -3.2, -2.1, "12 Ag at 2.75–2.87 Å", 0.01], [6.9, -0.9, -1.8, "11 Ag at 2.69–2.89 Å", 0.01], [-5.4, -0.9, -2.0, "11 Ag at 2.69–2.89 Å", 0.01], [-2.8, -5.6, -1.3, "12 Ag at 2.76–2.89 Å", 0.0], [18.1, -0.4, 0.0, "12 Ag at 2.83–2.86 Å", -0.02, "between the dislocations"], [-6.1, 1.5, 5.7, "13 Ag at 2.75–3.37 Å", -0.07]]}, "structures_in_PBEsol": {"about": "Of the main states. Atoms are given in Å from the guest, with z along the line, and at the core y normal to {111}. The crystal's nearest neighbours are 2.87 Å apart. A Löwdin charge depends on its basis, and suits only a comparison of the two places.", "clean_core": {"atoms_unlike_the_crystal's_by_common_neighbour_analysis_in_4.96_ang_of_line": {"hcp": 12, "other": 9}}, "at_the_core": {"ang_from_the_core's_middle": 6.4, "side": "the extra half-plane's (compressed)", "clean_site's_Voronoi_volume_percent_over_the_crystal's": -2.1, "nearest_atoms": "12 Ag at 2.75–2.87 Å", "ang_off_its_site": 0.0, "host_atoms_that_moved_over_0.3_bonds": 0, "Lowdin_charge_e": 0.41, "moment_added_to_the_cell_muB": 4.1, "guest's_Hirshfeld_moment_muB": 3.95, "atoms": ["Mn 0.00 0.00 0.00", "Ag 2.75 -0.02 -0.07", "Ag -2.75 0.10 0.08", "Ag 1.38 -0.02 2.42", "Ag -1.38 0.04 -2.42", "Ag -1.43 -2.30 -0.78", "Ag 1.43 2.33 0.73", "Ag -1.28 2.38 0.87", "Ag 1.35 -2.36 -0.83", "Ag 1.38 -0.02 -2.51", "Ag -1.38 0.04 2.51", "Ag -0.04 -2.34 1.66", "Ag 0.08 2.34 -1.66", "Ag -2.65 2.48 -1.54", "Ag 2.76 -2.40 1.62", "Ag -2.83 -2.26 1.72", "Ag 0.08 2.36 3.29", "Ag -0.04 -2.36 -3.30", "Ag 2.80 2.37 -1.82"]}, "in_the_perfect_crystal": {"nearest_atoms": "12 Ag at 2.84–2.85 Å", "ang_off_its_site": 0.0, "host_atoms_that_moved_over_0.3_bonds": 0, "Lowdin_charge_e": 0.43, "moment_added_to_the_cell_muB": 4.2, "guest's_Hirshfeld_moment_muB": 4.02, "atoms": ["Mn 0.00 0.00 0.00", "Ag 2.84 0.00 0.00", "Ag -2.84 0.00 0.00", "Ag 0.00 -2.32 1.64", "Ag 0.00 2.32 -1.64", "Ag 1.42 -2.32 -0.82", "Ag -1.42 2.32 0.82", "Ag -1.42 0.00 2.47", "Ag 1.42 0.00 -2.47", "Ag 1.42 2.32 0.82", "Ag 1.42 0.00 2.47", "Ag -1.42 -2.32 -0.82", "Ag -1.42 0.00 -2.47", "Ag -2.87 -2.34 1.65", "Ag 2.87 2.34 -1.65", "Ag 2.87 -2.34 1.65", "Ag -2.87 2.34 -1.65", "Ag 0.00 2.34 3.31", "Ag 0.00 -2.34 -3.31"]}}, "notes_on_the_results": {"doubts": ["The defect is hardly bound or is repelled, so the value is only that of the best place tried, 6 Å from the core's middle, and would tend to zero farther out."]}, "run_times": ["PBEsol relaxation of the host alone in the dipole's cell, with a search for lower electronic states, in our DFT code (744 atoms): 207 s on one H200.", "a search of a defect's sites and shapes, with the learned potential PET-OMat, 2 runs (288 to 744 atoms): 50 to 88 s each on 16 vCPUs (AMD EPYC).", "PBEsol relaxation of the defect in the dipole's cell, with a search for lower electronic states, in our DFT code, 6 runs (744 atoms): 210 to 217 s each on one H100.", "PBEsol single point of the host alone in the dipole's cell, on a finer mesh, in our DFT code (744 atoms): 48 s on one H100.", "PBEsol single point of the defect in the dipole's cell, on a finer mesh, in our DFT code, 3 runs (744 atoms): 289 to 294 s each on one H100.", "r²SCAN single point of the defect in the dipole's cell, with a search for lower electronic states, in our DFT code (744 atoms): 189 s on one H100.", "r²SCAN single point of the host alone in the dipole's cell, with a search for lower electronic states, in our DFT code (744 atoms): 300 s on one H100.", "RPBE single point of the defect in the dipole's cell, with a search for lower electronic states, in our DFT code (744 atoms): 165 s on one H100.", "RPBE single point of the host alone in the dipole's cell, with a search for lower electronic states, in our DFT code (744 atoms): 197 s on one H200.", "PBEsol relaxation of the host alone in the perfect supercell, with a search for lower electronic states, in our DFT code (288 atoms): 394 s on 32 vCPUs (AMD EPYC).", "PBEsol relaxation of the defect in the perfect supercell, with a search for lower electronic states, in our DFT code (288 atoms): 31 s on one H100.", "PBEsol single point of the host alone in the perfect supercell, on a finer mesh, in our DFT code (288 atoms): 27 s on one H200.", "PBEsol single point of the defect in the perfect supercell, on a finer mesh, in our DFT code (288 atoms): 63 s on one H100.", "r²SCAN single point of the defect in the perfect supercell, with a search for lower electronic states, in our DFT code (288 atoms): 28 s on one H100.", "r²SCAN single point of the host alone in the perfect supercell, with a search for lower electronic states, in our DFT code (288 atoms): 821 s on 32 vCPUs (AMD EPYC).", "RPBE single point of the defect in the perfect supercell, with a search for lower electronic states, in our DFT code (288 atoms): 25 s on one H100.", "RPBE single point of the host alone in the perfect supercell, with a search for lower electronic states, in our DFT code (288 atoms): 510 s on 32 vCPUs (AMD EPYC)."]}